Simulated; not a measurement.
{"series": "Thermal ALD on PtSi(011) with Si3H8", "what_changes": "the metal's precursor", "about": "These values are gathered from the members' own records, and the series may have further members that aren't given here. A pair of members is compared in the methods that have both. The methods disagree on it if two put it in opposite orders, each by more than any stated margin, and it's otherwise too close to tell if one is within that margin. Signs are counted likewise. A percentage is null where the mean size is within the margin. Agreement between methods doesn't show that they're right.", "quantities": [{"quantity": "the lowest temperature at which the film grows, limited or not, in K", "methods_and_checks": ["Our own mean-field simulations of thermal ALD on one face of the film, every 25 °C from 50 to 650 °C, with rate constants from plane-wave DFT: rev-vdW-DF2's structures and vibrations, and each functional's single points. The model has only the film's own surface and buries free carbon only where a quantity says so, so it can miss the decomposition that ends a real window. It assumes that by-products never return, so that an uphill cycle can run, that a dose of Si or B limits itself, and that just one layer of a compound film can react in a cycle, and mixes freely. It also assumes that H and a co-reactant's own species don't crowd the precursor's, though in DFT's layers they do. Many windows rest on that, so a note gives rev-vdW-DF2's value with shared crowding where it differs. Each cycle has its own list of steps, whose choice can change a carbon-bearing precursor's growth hundreds of times, and decide whether there is any. A full layer can jam, since a step's products need their whole size in it, which can give a false lack of growth. Growth can be very sensitive to those sizes: making one residue 7% smaller cut one cycle's a hundredfold, and giving fragments that differ only in H their own sizes, in place of one, moved some onsets by over 200 K, in several functionals alike. Growth counts as the film's where it's near its composition, the precursor doesn't go on depositing with its residues, and no one foreign solid stays favoured, with over one atom a nm² of its foreign elements on the face, through all the doses (in unlimited growth, the precursor's) of the last cycle, or of most of the last ones where they swing. One usually is after some dose, so a real film may be impure. Growth doesn't count as self-limited where a longer dose of the precursor, or of a co-reactant with Al or Zn, was found to raise the deposit steeply, to several layers. All four functionals put every checked deposition from a halide, a carbonyl or RuO4 too far uphill, by about half of its enthalpy's mean size, so a lack of growth, or etching, may be false even where they agree. This model missed our pass mark against published processes (70% of each outcome right, and temperatures within 50 K, better than guessing their median and 75% in order). So did an earlier version, whose cases guided its changes. It ran at its own doses, on flat faces, and is fitted to no case, but wasn't built blind to any. Growth counted, self-limited or not, at any temperature that the paper tried, unless one foreign solid stayed favoured. The figures are rev-vdW-DF2's. Its new cases are too few for a pass. Of 6 processes that grew the metal, it grew it in 3, but all of those are just old cases with one more dose. In 6 that grew an oxide or a nitride, it grew no metal, but nothing else either. For 7 precursors, its temperatures of decomposition were a mean 219 K from the published ones (42% of the absolute temperature; +162 K with its sign), or 120 K (23%; +40 K) if their carbon can become graphite, against 85 K for guessing their median. Many of the published ones are only upper bounds, and one is disputed. On the old cases, which are no test of the changes, it grew the metal in 19 of the 24 that did (RPBE in 4, and rev-vdW-DF2 in 2 if every adsorbate crowds every other), and wrongly in 3 of the 11 that didn't. It was off by 78 K (16%; +58 K) in 18 lowest reported temperatures of growth, against 47 K for guessing, and by 267 K (50%; +255 K) in 8 of decomposition, or 126 K (24%; +37 K) with graphite, against 86 K. Temperatures outside 50 to 650 °C count as those ends, and without graphite 9 of the 15 precursors didn't decompose below 650 °C. Most of the processes that grew the metal burn the ligands of Ru, Rh or Ir, and none confirms the model's growth from a chloride, or of a silicide or an aluminide. The model also missed our pass mark on published processes for Co, Cu, Ni, Pt, W and four nitrides, with no silicide or aluminide among them. They were listed beforehand, but the model was then changed after runs on closely related cycles, and a few weren't calculated. In rev-vdW-DF2 it grew the metal in 13 of 15 that did (7 if every adsorbate crowds every other, and 4 in RPBE), though two of those were only a Cu precursor's own decomposition. The count stayed at 13 until more of nitrogen's steps were added, which made it 14, but that came after these results had been seen, so the gain is no test. It grew the metal in just 2 of 12 more that had been set aside as poorer tests. It grew a conducting nitride in 2 of 10 that did, and only from 450 °C. Of 28 that gave an oxide, another nitride or nothing, it wrongly grew the conductor in 11 (4 with that crowding), and nothing in 14. With O₂ or O₃ as the only co-reactant, all 12 processes of Co, Cu, Ni and W really gave oxides, but it gave the metal in 7. It was off by a mean 122 K (23% of the absolute temperature; +89 K with its sign) in 11 lowest reported temperatures of growth, most of all on the nitrides, against 79 K for guessing their median. In 11 temperatures of decomposition, many only bounds and none on Cu or Ni, it was off by 264 K (51%; +264 K), or 135 K (26%; +84 K) with graphite, against 66 K. Those figures count as 650 °C the 2 that didn't grow below that, and the 7 that didn't decompose (1 with graphite)."]}, {"quantity": "the lowest temperature at which the precursor by itself goes on depositing its metal, or a carbide, nitride, oxide or phosphide of it, in K", "methods_and_checks": ["Our own mean-field simulations of thermal ALD on one face of the film, every 25 °C from 50 to 650 °C, with rate constants from plane-wave DFT: rev-vdW-DF2's structures and vibrations, and each functional's single points. The model has only the film's own surface and buries free carbon only where a quantity says so, so it can miss the decomposition that ends a real window. It assumes that by-products never return, so that an uphill cycle can run, that a dose of Si or B limits itself, and that just one layer of a compound film can react in a cycle, and mixes freely. It also assumes that H and a co-reactant's own species don't crowd the precursor's, though in DFT's layers they do. Many windows rest on that, so a note gives rev-vdW-DF2's value with shared crowding where it differs. Each cycle has its own list of steps, whose choice can change a carbon-bearing precursor's growth hundreds of times, and decide whether there is any. A full layer can jam, since a step's products need their whole size in it, which can give a false lack of growth. Growth can be very sensitive to those sizes: making one residue 7% smaller cut one cycle's a hundredfold, and giving fragments that differ only in H their own sizes, in place of one, moved some onsets by over 200 K, in several functionals alike. Growth counts as the film's where it's near its composition, the precursor doesn't go on depositing with its residues, and no one foreign solid stays favoured, with over one atom a nm² of its foreign elements on the face, through all the doses (in unlimited growth, the precursor's) of the last cycle, or of most of the last ones where they swing. One usually is after some dose, so a real film may be impure. Growth doesn't count as self-limited where a longer dose of the precursor, or of a co-reactant with Al or Zn, was found to raise the deposit steeply, to several layers. All four functionals put every checked deposition from a halide, a carbonyl or RuO4 too far uphill, by about half of its enthalpy's mean size, so a lack of growth, or etching, may be false even where they agree. This model missed our pass mark against published processes (70% of each outcome right, and temperatures within 50 K, better than guessing their median and 75% in order). So did an earlier version, whose cases guided its changes. It ran at its own doses, on flat faces, and is fitted to no case, but wasn't built blind to any. Growth counted, self-limited or not, at any temperature that the paper tried, unless one foreign solid stayed favoured. The figures are rev-vdW-DF2's. Its new cases are too few for a pass. Of 6 processes that grew the metal, it grew it in 3, but all of those are just old cases with one more dose. In 6 that grew an oxide or a nitride, it grew no metal, but nothing else either. For 7 precursors, its temperatures of decomposition were a mean 219 K from the published ones (42% of the absolute temperature; +162 K with its sign), or 120 K (23%; +40 K) if their carbon can become graphite, against 85 K for guessing their median. Many of the published ones are only upper bounds, and one is disputed. On the old cases, which are no test of the changes, it grew the metal in 19 of the 24 that did (RPBE in 4, and rev-vdW-DF2 in 2 if every adsorbate crowds every other), and wrongly in 3 of the 11 that didn't. It was off by 78 K (16%; +58 K) in 18 lowest reported temperatures of growth, against 47 K for guessing, and by 267 K (50%; +255 K) in 8 of decomposition, or 126 K (24%; +37 K) with graphite, against 86 K. Temperatures outside 50 to 650 °C count as those ends, and without graphite 9 of the 15 precursors didn't decompose below 650 °C. Most of the processes that grew the metal burn the ligands of Ru, Rh or Ir, and none confirms the model's growth from a chloride, or of a silicide or an aluminide. The model also missed our pass mark on published processes for Co, Cu, Ni, Pt, W and four nitrides, with no silicide or aluminide among them. They were listed beforehand, but the model was then changed after runs on closely related cycles, and a few weren't calculated. In rev-vdW-DF2 it grew the metal in 13 of 15 that did (7 if every adsorbate crowds every other, and 4 in RPBE), though two of those were only a Cu precursor's own decomposition. The count stayed at 13 until more of nitrogen's steps were added, which made it 14, but that came after these results had been seen, so the gain is no test. It grew the metal in just 2 of 12 more that had been set aside as poorer tests. It grew a conducting nitride in 2 of 10 that did, and only from 450 °C. Of 28 that gave an oxide, another nitride or nothing, it wrongly grew the conductor in 11 (4 with that crowding), and nothing in 14. With O₂ or O₃ as the only co-reactant, all 12 processes of Co, Cu, Ni and W really gave oxides, but it gave the metal in 7. It was off by a mean 122 K (23% of the absolute temperature; +89 K with its sign) in 11 lowest reported temperatures of growth, most of all on the nitrides, against 79 K for guessing their median. In 11 temperatures of decomposition, many only bounds and none on Cu or Ni, it was off by 264 K (51%; +264 K), or 135 K (26%; +84 K) with graphite, against 66 K. Those figures count as 650 °C the 2 that didn't grow below that, and the 7 that didn't decompose (1 with graphite)."], "members": [{"member": "Pt(CH2CHCH2)2", "note": "With shared crowding, 848 K. Any metal from the precursor by itself grows at this compound face's rates, though it would soon cover the face, so such growth may be false. The precursor's carbon has no sink in the model's main runs, so any that stays shuts the face, and limits the growth by assumption. A lack of deposition by the precursor alone, or a window's upper end, is therefore no sign that it's stable. In the other limit, if its carbon can also become graphite with no barrier, which may be too easy, the precursor alone first goes on depositing at 450 °C in rev-vdW-DF2.", "rev-vdW-DF2": 723.0, "RPBE": 773.0}, {"member": "Pt(CH3)2(CO)2", "note": "Any metal from the precursor by itself grows at this compound face's rates, though it would soon cover the face, so such growth may be false. The precursor's carbon has no sink in the model's main runs, so any that stays shuts the face, and limits the growth by assumption. A lack of deposition by the precursor alone, or a window's upper end, is therefore no sign that it's stable.", "rev-vdW-DF2": 548.0, "r²SCAN+rVV10": 548.0, "optB88-vdW": 548.0, "RPBE": 623.0}, {"member": "Pt(CH3)2(cod)", "note": "No temperature can be given in rev-vdW-DF2 and r²SCAN+rVV10. Any metal from the precursor by itself grows at this compound face's rates, though it would soon cover the face, so such growth may be false. The precursor's carbon has no sink in the model's main runs, so any that stays shuts the face, and limits the growth by assumption. A lack of deposition by the precursor alone, or a window's upper end, is therefore no sign that it's stable. In the other limit, if its carbon can also become graphite with no barrier, which may be too easy, the precursor alone first goes on depositing at 550 °C in rev-vdW-DF2.", "optB88-vdW": 923.0, "RPBE": 873.0}, {"member": "Pt(CH3)3Cp", "note": "No temperature can be given in rev-vdW-DF2, r²SCAN+rVV10, optB88-vdW and RPBE. The precursor's carbon has no sink in the model's main runs, so any that stays shuts the face, and limits the growth by assumption. A lack of deposition by the precursor alone, or a window's upper end, is therefore no sign that it's stable. In the other limit, if its carbon can also become graphite with no barrier, which may be too easy, the precursor alone first goes on depositing at 650 °C in rev-vdW-DF2."}, {"member": "Pt(MeCp)(CH3)3", "note": "No temperature can be given in rev-vdW-DF2, r²SCAN+rVV10 and RPBE. Any metal from the precursor by itself grows at this compound face's rates, though it would soon cover the face, so such growth may be false. The precursor's carbon has no sink in the model's main runs, so any that stays shuts the face, and limits the growth by assumption. A lack of deposition by the precursor alone, or a window's upper end, is therefore no sign that it's stable. In the other limit, if its carbon can also become graphite with no barrier, which may be too easy, the precursor alone still stops up to 650 °C in rev-vdW-DF2. Other residues, or fragments that don't reach bare C, can still shut the face, so that is no sign of stability either."}, {"member": "Pt(PF3)4", "note": "With shared crowding, none. Any metal from the precursor by itself grows at this compound face's rates, though it would soon cover the face, so such growth may be false.", "rev-vdW-DF2": 523.0, "r²SCAN+rVV10": 598.0, "optB88-vdW": 498.0}, {"member": "Pt(acac)2", "note": "No temperature can be given in rev-vdW-DF2, r²SCAN+rVV10, optB88-vdW and RPBE. The precursor's carbon has no sink in the model's main runs, so any that stays shuts the face, and limits the growth by assumption. A lack of deposition by the precursor alone, or a window's upper end, is therefore no sign that it's stable. In the other limit, if its carbon can also become graphite with no barrier, which may be too easy, the precursor alone still stops up to 650 °C in rev-vdW-DF2. Other residues, or fragments that don't reach bare C, can still shut the face, so that is no sign of stability either. Near or below the simulated amounts of O*, DFT's layers rebuild the face or react, so their saturation is unsure, and a real face may go on reacting."}, {"member": "PtCl2(CO)2", "note": "Any metal from the precursor by itself grows at this compound face's rates, though it would soon cover the face, so such growth may be false. The precursor's carbon has no sink in the model's main runs, so any that stays shuts the face, and limits the growth by assumption. A lack of deposition by the precursor alone, or a window's upper end, is therefore no sign that it's stable. In the other limit, if its carbon can also become graphite with no barrier, which may be too easy, the precursor alone first goes on depositing at 450 °C in rev-vdW-DF2. Near or below the simulated amounts of Pt*, DFT's layers rebuild the face or react, so their saturation is unsure, and a real face may go on reacting.", "rev-vdW-DF2": 723.0, "r²SCAN+rVV10": 798.0, "optB88-vdW": 723.0, "RPBE": 773.0}, {"member": "PtF6", "note": "That rate is an upper bound, and the pressure can be several powers of ten off, so any etching, onset or end of growth there is unsure. Near or below the simulated amounts of Pt* and F*, DFT's layers rebuild the face or react, so their saturation is unsure, and a real face may go on reacting."}]}, {"quantity": "the lowest temperature at which one dose of the precursor by itself leaves a C atom a nm² in broken ligands, in K", "methods_and_checks": ["Our own mean-field simulations of thermal ALD on one face of the film, every 25 °C from 50 to 650 °C, with rate constants from plane-wave DFT: rev-vdW-DF2's structures and vibrations, and each functional's single points. The model has only the film's own surface and buries free carbon only where a quantity says so, so it can miss the decomposition that ends a real window. It assumes that by-products never return, so that an uphill cycle can run, that a dose of Si or B limits itself, and that just one layer of a compound film can react in a cycle, and mixes freely. It also assumes that H and a co-reactant's own species don't crowd the precursor's, though in DFT's layers they do. Many windows rest on that, so a note gives rev-vdW-DF2's value with shared crowding where it differs. Each cycle has its own list of steps, whose choice can change a carbon-bearing precursor's growth hundreds of times, and decide whether there is any. A full layer can jam, since a step's products need their whole size in it, which can give a false lack of growth. Growth can be very sensitive to those sizes: making one residue 7% smaller cut one cycle's a hundredfold, and giving fragments that differ only in H their own sizes, in place of one, moved some onsets by over 200 K, in several functionals alike. Growth counts as the film's where it's near its composition, the precursor doesn't go on depositing with its residues, and no one foreign solid stays favoured, with over one atom a nm² of its foreign elements on the face, through all the doses (in unlimited growth, the precursor's) of the last cycle, or of most of the last ones where they swing. One usually is after some dose, so a real film may be impure. Growth doesn't count as self-limited where a longer dose of the precursor, or of a co-reactant with Al or Zn, was found to raise the deposit steeply, to several layers. All four functionals put every checked deposition from a halide, a carbonyl or RuO4 too far uphill, by about half of its enthalpy's mean size, so a lack of growth, or etching, may be false even where they agree. This model missed our pass mark against published processes (70% of each outcome right, and temperatures within 50 K, better than guessing their median and 75% in order). So did an earlier version, whose cases guided its changes. It ran at its own doses, on flat faces, and is fitted to no case, but wasn't built blind to any. Growth counted, self-limited or not, at any temperature that the paper tried, unless one foreign solid stayed favoured. The figures are rev-vdW-DF2's. Its new cases are too few for a pass. Of 6 processes that grew the metal, it grew it in 3, but all of those are just old cases with one more dose. In 6 that grew an oxide or a nitride, it grew no metal, but nothing else either. For 7 precursors, its temperatures of decomposition were a mean 219 K from the published ones (42% of the absolute temperature; +162 K with its sign), or 120 K (23%; +40 K) if their carbon can become graphite, against 85 K for guessing their median. Many of the published ones are only upper bounds, and one is disputed. On the old cases, which are no test of the changes, it grew the metal in 19 of the 24 that did (RPBE in 4, and rev-vdW-DF2 in 2 if every adsorbate crowds every other), and wrongly in 3 of the 11 that didn't. It was off by 78 K (16%; +58 K) in 18 lowest reported temperatures of growth, against 47 K for guessing, and by 267 K (50%; +255 K) in 8 of decomposition, or 126 K (24%; +37 K) with graphite, against 86 K. Temperatures outside 50 to 650 °C count as those ends, and without graphite 9 of the 15 precursors didn't decompose below 650 °C. Most of the processes that grew the metal burn the ligands of Ru, Rh or Ir, and none confirms the model's growth from a chloride, or of a silicide or an aluminide. The model also missed our pass mark on published processes for Co, Cu, Ni, Pt, W and four nitrides, with no silicide or aluminide among them. They were listed beforehand, but the model was then changed after runs on closely related cycles, and a few weren't calculated. In rev-vdW-DF2 it grew the metal in 13 of 15 that did (7 if every adsorbate crowds every other, and 4 in RPBE), though two of those were only a Cu precursor's own decomposition. The count stayed at 13 until more of nitrogen's steps were added, which made it 14, but that came after these results had been seen, so the gain is no test. It grew the metal in just 2 of 12 more that had been set aside as poorer tests. It grew a conducting nitride in 2 of 10 that did, and only from 450 °C. Of 28 that gave an oxide, another nitride or nothing, it wrongly grew the conductor in 11 (4 with that crowding), and nothing in 14. With O₂ or O₃ as the only co-reactant, all 12 processes of Co, Cu, Ni and W really gave oxides, but it gave the metal in 7. It was off by a mean 122 K (23% of the absolute temperature; +89 K with its sign) in 11 lowest reported temperatures of growth, most of all on the nitrides, against 79 K for guessing their median. In 11 temperatures of decomposition, many only bounds and none on Cu or Ni, it was off by 264 K (51%; +264 K), or 135 K (26%; +84 K) with graphite, against 66 K. Those figures count as 650 °C the 2 that didn't grow below that, and the 7 that didn't decompose (1 with graphite)."], "members": [{"member": "Pt(CH2CHCH2)2", "note": "Perhaps lower in rev-vdW-DF2, r²SCAN+rVV10, optB88-vdW and RPBE. Any metal from the precursor by itself grows at this compound face's rates, though it would soon cover the face, so such growth may be false. The precursor's carbon has no sink in the model's main runs, so any that stays shuts the face, and limits the growth by assumption. A lack of deposition by the precursor alone, or a window's upper end, is therefore no sign that it's stable. In the other limit, if its carbon can also become graphite with no barrier, which may be too easy, the precursor alone first goes on depositing at 450 °C in rev-vdW-DF2.", "rev-vdW-DF2": 323.0, "r²SCAN+rVV10": 323.0, "optB88-vdW": 323.0, "RPBE": 323.0}, {"member": "Pt(CH3)2(CO)2", "note": "Any metal from the precursor by itself grows at this compound face's rates, though it would soon cover the face, so such growth may be false. The precursor's carbon has no sink in the model's main runs, so any that stays shuts the face, and limits the growth by assumption. A lack of deposition by the precursor alone, or a window's upper end, is therefore no sign that it's stable."}, {"member": "Pt(CH3)2(cod)", "note": "Any metal from the precursor by itself grows at this compound face's rates, though it would soon cover the face, so such growth may be false. The precursor's carbon has no sink in the model's main runs, so any that stays shuts the face, and limits the growth by assumption. A lack of deposition by the precursor alone, or a window's upper end, is therefore no sign that it's stable. In the other limit, if its carbon can also become graphite with no barrier, which may be too easy, the precursor alone first goes on depositing at 550 °C in rev-vdW-DF2.", "rev-vdW-DF2": 348.0, "r²SCAN+rVV10": 398.0, "optB88-vdW": 348.0, "RPBE": 548.0}, {"member": "Pt(CH3)3Cp", "note": "Perhaps lower in optB88-vdW. The precursor's carbon has no sink in the model's main runs, so any that stays shuts the face, and limits the growth by assumption. A lack of deposition by the precursor alone, or a window's upper end, is therefore no sign that it's stable. In the other limit, if its carbon can also become graphite with no barrier, which may be too easy, the precursor alone first goes on depositing at 650 °C in rev-vdW-DF2.", "rev-vdW-DF2": 398.0, "r²SCAN+rVV10": 348.0, "optB88-vdW": 323.0}, {"member": "Pt(MeCp)(CH3)3", "note": "Perhaps lower in rev-vdW-DF2, r²SCAN+rVV10 and optB88-vdW. Any metal from the precursor by itself grows at this compound face's rates, though it would soon cover the face, so such growth may be false. The precursor's carbon has no sink in the model's main runs, so any that stays shuts the face, and limits the growth by assumption. A lack of deposition by the precursor alone, or a window's upper end, is therefore no sign that it's stable. In the other limit, if its carbon can also become graphite with no barrier, which may be too easy, the precursor alone still stops up to 650 °C in rev-vdW-DF2. Other residues, or fragments that don't reach bare C, can still shut the face, so that is no sign of stability either.", "rev-vdW-DF2": 323.0, "r²SCAN+rVV10": 323.0, "optB88-vdW": 323.0}, {"member": "Pt(acac)2", "note": "Perhaps lower in rev-vdW-DF2, r²SCAN+rVV10 and optB88-vdW. The precursor's carbon has no sink in the model's main runs, so any that stays shuts the face, and limits the growth by assumption. A lack of deposition by the precursor alone, or a window's upper end, is therefore no sign that it's stable. In the other limit, if its carbon can also become graphite with no barrier, which may be too easy, the precursor alone still stops up to 650 °C in rev-vdW-DF2. Other residues, or fragments that don't reach bare C, can still shut the face, so that is no sign of stability either. Near or below the simulated amounts of O*, DFT's layers rebuild the face or react, so their saturation is unsure, and a real face may go on reacting.", "rev-vdW-DF2": 323.0, "r²SCAN+rVV10": 323.0, "optB88-vdW": 323.0}, {"member": "PtCl2(CO)2", "note": "Any metal from the precursor by itself grows at this compound face's rates, though it would soon cover the face, so such growth may be false. The precursor's carbon has no sink in the model's main runs, so any that stays shuts the face, and limits the growth by assumption. A lack of deposition by the precursor alone, or a window's upper end, is therefore no sign that it's stable. In the other limit, if its carbon can also become graphite with no barrier, which may be too easy, the precursor alone first goes on depositing at 450 °C in rev-vdW-DF2. Near or below the simulated amounts of Pt*, DFT's layers rebuild the face or react, so their saturation is unsure, and a real face may go on reacting."}]}, {"quantity": "the lowest temperature at which the precursor by itself goes on depositing if its carbon can also become graphite with no barrier, in K", "methods_and_checks": ["Our own mean-field simulations of thermal ALD on one face of the film, every 25 °C from 50 to 650 °C, with rate constants from plane-wave DFT: rev-vdW-DF2's structures and vibrations, and each functional's single points. The model has only the film's own surface and buries free carbon only where a quantity says so, so it can miss the decomposition that ends a real window. It assumes that by-products never return, so that an uphill cycle can run, that a dose of Si or B limits itself, and that just one layer of a compound film can react in a cycle, and mixes freely. It also assumes that H and a co-reactant's own species don't crowd the precursor's, though in DFT's layers they do. Many windows rest on that, so a note gives rev-vdW-DF2's value with shared crowding where it differs. Each cycle has its own list of steps, whose choice can change a carbon-bearing precursor's growth hundreds of times, and decide whether there is any. A full layer can jam, since a step's products need their whole size in it, which can give a false lack of growth. Growth can be very sensitive to those sizes: making one residue 7% smaller cut one cycle's a hundredfold, and giving fragments that differ only in H their own sizes, in place of one, moved some onsets by over 200 K, in several functionals alike. Growth counts as the film's where it's near its composition, the precursor doesn't go on depositing with its residues, and no one foreign solid stays favoured, with over one atom a nm² of its foreign elements on the face, through all the doses (in unlimited growth, the precursor's) of the last cycle, or of most of the last ones where they swing. One usually is after some dose, so a real film may be impure. Growth doesn't count as self-limited where a longer dose of the precursor, or of a co-reactant with Al or Zn, was found to raise the deposit steeply, to several layers. All four functionals put every checked deposition from a halide, a carbonyl or RuO4 too far uphill, by about half of its enthalpy's mean size, so a lack of growth, or etching, may be false even where they agree. This model missed our pass mark against published processes (70% of each outcome right, and temperatures within 50 K, better than guessing their median and 75% in order). So did an earlier version, whose cases guided its changes. It ran at its own doses, on flat faces, and is fitted to no case, but wasn't built blind to any. Growth counted, self-limited or not, at any temperature that the paper tried, unless one foreign solid stayed favoured. The figures are rev-vdW-DF2's. Its new cases are too few for a pass. Of 6 processes that grew the metal, it grew it in 3, but all of those are just old cases with one more dose. In 6 that grew an oxide or a nitride, it grew no metal, but nothing else either. For 7 precursors, its temperatures of decomposition were a mean 219 K from the published ones (42% of the absolute temperature; +162 K with its sign), or 120 K (23%; +40 K) if their carbon can become graphite, against 85 K for guessing their median. Many of the published ones are only upper bounds, and one is disputed. On the old cases, which are no test of the changes, it grew the metal in 19 of the 24 that did (RPBE in 4, and rev-vdW-DF2 in 2 if every adsorbate crowds every other), and wrongly in 3 of the 11 that didn't. It was off by 78 K (16%; +58 K) in 18 lowest reported temperatures of growth, against 47 K for guessing, and by 267 K (50%; +255 K) in 8 of decomposition, or 126 K (24%; +37 K) with graphite, against 86 K. Temperatures outside 50 to 650 °C count as those ends, and without graphite 9 of the 15 precursors didn't decompose below 650 °C. Most of the processes that grew the metal burn the ligands of Ru, Rh or Ir, and none confirms the model's growth from a chloride, or of a silicide or an aluminide. The model also missed our pass mark on published processes for Co, Cu, Ni, Pt, W and four nitrides, with no silicide or aluminide among them. They were listed beforehand, but the model was then changed after runs on closely related cycles, and a few weren't calculated. In rev-vdW-DF2 it grew the metal in 13 of 15 that did (7 if every adsorbate crowds every other, and 4 in RPBE), though two of those were only a Cu precursor's own decomposition. The count stayed at 13 until more of nitrogen's steps were added, which made it 14, but that came after these results had been seen, so the gain is no test. It grew the metal in just 2 of 12 more that had been set aside as poorer tests. It grew a conducting nitride in 2 of 10 that did, and only from 450 °C. Of 28 that gave an oxide, another nitride or nothing, it wrongly grew the conductor in 11 (4 with that crowding), and nothing in 14. With O₂ or O₃ as the only co-reactant, all 12 processes of Co, Cu, Ni and W really gave oxides, but it gave the metal in 7. It was off by a mean 122 K (23% of the absolute temperature; +89 K with its sign) in 11 lowest reported temperatures of growth, most of all on the nitrides, against 79 K for guessing their median. In 11 temperatures of decomposition, many only bounds and none on Cu or Ni, it was off by 264 K (51%; +264 K), or 135 K (26%; +84 K) with graphite, against 66 K. Those figures count as 650 °C the 2 that didn't grow below that, and the 7 that didn't decompose (1 with graphite)."], "members": [{"member": "Pt(CH2CHCH2)2", "note": "Any metal from the precursor by itself grows at this compound face's rates, though it would soon cover the face, so such growth may be false. The precursor's carbon has no sink in the model's main runs, so any that stays shuts the face, and limits the growth by assumption. A lack of deposition by the precursor alone, or a window's upper end, is therefore no sign that it's stable. In the other limit, if its carbon can also become graphite with no barrier, which may be too easy, the precursor alone first goes on depositing at 450 °C in rev-vdW-DF2.", "rev-vdW-DF2": 723.0, "RPBE": 773.0}, {"member": "Pt(CH3)2(CO)2", "note": "Any metal from the precursor by itself grows at this compound face's rates, though it would soon cover the face, so such growth may be false. The precursor's carbon has no sink in the model's main runs, so any that stays shuts the face, and limits the growth by assumption. A lack of deposition by the precursor alone, or a window's upper end, is therefore no sign that it's stable.", "rev-vdW-DF2": 548.0, "r²SCAN+rVV10": 548.0, "optB88-vdW": 548.0, "RPBE": 623.0}, {"member": "Pt(CH3)2(cod)", "note": "Any metal from the precursor by itself grows at this compound face's rates, though it would soon cover the face, so such growth may be false. The precursor's carbon has no sink in the model's main runs, so any that stays shuts the face, and limits the growth by assumption. A lack of deposition by the precursor alone, or a window's upper end, is therefore no sign that it's stable. In the other limit, if its carbon can also become graphite with no barrier, which may be too easy, the precursor alone first goes on depositing at 550 °C in rev-vdW-DF2.", "rev-vdW-DF2": 823.0, "r²SCAN+rVV10": 848.0, "optB88-vdW": 823.0, "RPBE": 873.0}, {"member": "Pt(CH3)3Cp", "note": "No temperature can be given in r²SCAN+rVV10 and RPBE. With shared crowding, none. The precursor's carbon has no sink in the model's main runs, so any that stays shuts the face, and limits the growth by assumption. A lack of deposition by the precursor alone, or a window's upper end, is therefore no sign that it's stable. In the other limit, if its carbon can also become graphite with no barrier, which may be too easy, the precursor alone first goes on depositing at 650 °C in rev-vdW-DF2.", "rev-vdW-DF2": 923.0, "optB88-vdW": 923.0}, {"member": "Pt(MeCp)(CH3)3", "note": "No temperature can be given in rev-vdW-DF2, r²SCAN+rVV10 and RPBE. Any metal from the precursor by itself grows at this compound face's rates, though it would soon cover the face, so such growth may be false. The precursor's carbon has no sink in the model's main runs, so any that stays shuts the face, and limits the growth by assumption. A lack of deposition by the precursor alone, or a window's upper end, is therefore no sign that it's stable. In the other limit, if its carbon can also become graphite with no barrier, which may be too easy, the precursor alone still stops up to 650 °C in rev-vdW-DF2. Other residues, or fragments that don't reach bare C, can still shut the face, so that is no sign of stability either."}, {"member": "Pt(acac)2", "note": "No temperature can be given in rev-vdW-DF2, r²SCAN+rVV10, optB88-vdW and RPBE. The precursor's carbon has no sink in the model's main runs, so any that stays shuts the face, and limits the growth by assumption. A lack of deposition by the precursor alone, or a window's upper end, is therefore no sign that it's stable. In the other limit, if its carbon can also become graphite with no barrier, which may be too easy, the precursor alone still stops up to 650 °C in rev-vdW-DF2. Other residues, or fragments that don't reach bare C, can still shut the face, so that is no sign of stability either. Near or below the simulated amounts of O*, DFT's layers rebuild the face or react, so their saturation is unsure, and a real face may go on reacting."}, {"member": "PtCl2(CO)2", "note": "Any metal from the precursor by itself grows at this compound face's rates, though it would soon cover the face, so such growth may be false. The precursor's carbon has no sink in the model's main runs, so any that stays shuts the face, and limits the growth by assumption. A lack of deposition by the precursor alone, or a window's upper end, is therefore no sign that it's stable. In the other limit, if its carbon can also become graphite with no barrier, which may be too easy, the precursor alone first goes on depositing at 450 °C in rev-vdW-DF2. Near or below the simulated amounts of Pt*, DFT's layers rebuild the face or react, so their saturation is unsure, and a real face may go on reacting.", "rev-vdW-DF2": 723.0, "r²SCAN+rVV10": 798.0, "optB88-vdW": 723.0, "RPBE": 773.0}]}, {"quantity": "the width of the film's window of self-limited growth up to 400 °C, in K (25 for each temperature in it)"}]}